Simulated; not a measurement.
{"series": "Adsorption of single atoms on β-Si₃N₄(10-10) with 4.5 NH₂ and 4.5 NH per nm²", "what_changes": "the element", "about": "These values are gathered from the members' own records, and the series may have further members that aren't given here. A pair of members is compared in the methods that have both. The methods disagree on it if two put it in opposite orders, each by more than any stated margin, and it's otherwise too close to tell if one is within that margin. Signs are counted likewise. A percentage is null where the mean size is within the margin. Agreement between methods doesn't show that they're right.", "quantities": [{"quantity": "adsorption energy, in eV", "methods_and_checks": ["Plane-wave PAW DFT, with one adsorbate in a periodic slab's cell. A learned potential proposed the poses, r²SCAN+rVV10 relaxed the best, and the other functionals took its lowest structure, which they relaxed again on metals and left as it was elsewhere, so another form may be lower in them. Each value is for the lowest structure found in which the adsorbate stays whole, counted from the clean slab and the free adsorbate, and is negative for binding. A member that reacted in every start, or in effect in its lowest structure, is missing. Reactions weren't searched for and no barrier was calculated, so a member with no remark on a lower product may be only metastable too. Members can also differ in their cell, as each one's coverage shows, and unlike surfaces in their slab's thickness and in how fully they're ended."], "members": [{"member": "H", "note": "0.8 per nm²; H bonded to the surface's N at 1.04 Å; on a denser k-mesh than usual; this state may have a partly filled band, so its energy may depend more than usual on the coverage; its class is unchecked against measurements; its own record has a doubt", "r²SCAN+rVV10": -0.57, "rev-vdW-DF2": -0.82, "RPBE-D3": -0.42}, {"member": "N", "note": "0.8 per nm²; N bonded to the surface's Si at 1.73 Å, with 1 Si–N bond of the slab opened, reaching below the outermost atoms; the search also met a lower product of a reaction, at -2.50 eV in r²SCAN+rVV10; its class is unchecked against measurements", "r²SCAN+rVV10": -1.51, "rev-vdW-DF2": -1.94, "RPBE-D3": -1.72, "HSE06-D3": -1.52, "ωB97M-V": -1.43}, {"member": "O", "note": "0.8 per nm²; O bonded to the surface's Si at 1.68 Å, with 1 Si–N bond of the slab opened, reaching below the outermost atoms; the search also met a lower product of a reaction, at -3.42 eV in r²SCAN+rVV10; its class is unchecked against measurements", "r²SCAN+rVV10": -2.85, "rev-vdW-DF2": -3.17, "RPBE-D3": -2.78, "HSE06-D3": -2.61, "ωB97M-V": -2.82}, {"member": "Cl", "note": "0.8 per nm²; hydrogen-bonded; its class is unchecked against measurements", "r²SCAN+rVV10": -1.75, "rev-vdW-DF2": -1.95, "RPBE-D3": -1.82, "HSE06-D3": -1.35, "ωB97M-V": -0.82}], "agreement": {"margin": 0.05, "all methods": {"on_each_member's_sign": {"agree": 4, "disagree": 0}, "on_each_pair's_order": {"agree": 5, "disagree": 1}}, "rev-vdW-DF2 against r²SCAN+rVV10": {"on_each_member's_sign": {"agree": 4, "disagree": 0}, "on_each_pair's_order": {"agree": 5, "disagree": 0, "too_close_to_tell": 1}, "mean_difference": -0.3, "mean_absolute_difference_as_percent_of_the_mean_size": 18.0, "mean_absolute_difference_in_changes_between_members_as_percent_of_their_mean_size": 10.7}, "RPBE-D3 against r²SCAN+rVV10": {"on_each_member's_sign": {"agree": 4, "disagree": 0}, "on_each_pair's_order": {"agree": 6, "disagree": 0}, "mean_difference": -0.015, "mean_absolute_difference_as_percent_of_the_mean_size": 7.5, "mean_absolute_difference_in_changes_between_members_as_percent_of_their_mean_size": 17.2}, "HSE06-D3 against r²SCAN+rVV10": {"on_each_member's_sign": {"agree": 3, "disagree": 0}, "on_each_pair's_order": {"agree": 2, "disagree": 1}, "mean_difference": 0.21, "mean_absolute_difference_as_percent_of_the_mean_size": 10.6, "mean_absolute_difference_in_changes_between_members_as_percent_of_their_mean_size": 30.6}, "ωB97M-V against r²SCAN+rVV10": {"on_each_member's_sign": {"agree": 3, "disagree": 0}, "on_each_pair's_order": {"agree": 2, "disagree": 1}, "mean_difference": 0.347, "mean_absolute_difference_as_percent_of_the_mean_size": 17.0, "mean_absolute_difference_in_changes_between_members_as_percent_of_their_mean_size": 67.2}}}]}